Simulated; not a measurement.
{"property": "the binding of an adsorbed atom to a step, and its effect on the step's energy", "crystal": "fcc Cu", "terrace": "(111)", "step": "the B step (close-packed, with a triangular microfacet)", "guest": "S", "series": ["Adsorbed atoms at the B step (close-packed, with a triangular microfacet) on Cu(111), by the guest", "S adsorbed at steps, by the surface and its step"], "method": "Plane-wave PAW DFT in VASP 6.6.1, in r²SCAN+rVV10, PBEsol and RPBE, with the datasets S and Cu (made for PBE), a cutoff of 400 eV and 0.3 eV of first-order Methfessel–Paxton smearing, from which the energies are extrapolated to none. In rVV10, b is 11.95. PBEsol relaxed the atoms, keeping their symmetry, until no force passed 0.019 eV/Å, with rough real-space projectors and 8 k-points in the whole zone. Each method's energy is a single point on that structure, stretched to the method's own bulk lattice, on 18 k-points in PBEsol and as dense a mesh in the others. The runs have no spin. There is no spin–orbit, zero-point or thermal term. No reconstruction was tried, though some real faces and edges have one. The slab is a (332) vicinal face of 81 atoms, about 5 layers thick with its lowest 39 atoms held, whose terraces are 11.7 Å wide. It has one guest in each 7.6 Å along the steps. All sites share that cell and k-mesh, and the single points have a dipole correction.", "definitions": "The guest was relaxed from 4 hollow, bridge and top sites in the terrace's middle, and from 7 at the step: the hollows beside its edge or its foot, which is the lower terrace's first bare row, and the edge's bridges and tops. Of those starts, 3 were stopped after at most 15 steps, while still moving and over 0.5 eV above the lowest at the same place. Starts that ended alike are listed once, and one that slid to a repeat of a terrace's site nearer to a step is left out, though it can lie lower. Up to three sites at each place, within 0.25 eV of its lowest, then had each method's single point. No vibrations were calculated, so some sites may be saddles. Sites under the surface, at kinks or in place of a host's atom weren't tried, and may lie lower. The binding is the lowest energy in the terrace's middle less the lowest at the step, so a positive one means that the guest gathers at steps. The ratio of occupancies is the Boltzmann factor of that alone, for dilute guests in equilibrium. The change in the step's energy is for moving one guest from the terraces to each 7.6 Å of step. Distances are PBEsol's, with the edge and the terrace's plane taken at the unrelaxed sites, and neighbours' coordinates are along the step, across it towards the lower terrace, and up from the terrace. A change in the work function is from the clean slab's, is converged only to about 0.04 eV, and is left out where a run's density hadn't settled enough for that.", "known_errors": "This method missed our check against 30 observations of whether a guest gathers at steps, which asked it to beat always guessing steps. The sign of r²SCAN+rVV10's binding was right in 27 of the 29 that it was run on, and PBEsol's and RPBE's in 28 of 30, exactly as many as by that guess. Every wrong sign was that of a binding within about 0.06 eV of zero, and r²SCAN+rVV10's for Fe in Pt compared unlike magnetic states. The test is weak: only two of the observed guests stay on terraces, several were seen as rows and not as single atoms, and it doesn't test the binding's size. Those counts are for our usual k-mesh. On a denser one, r²SCAN+rVV10's binding of S on Cu(100) goes from just under zero to 0.02 eV, which makes that sign wrong too. The cell's size is the largest numerical error that we found. In PBEsol tests of guests on Cu, Mo and Ru, terraces about 1.5 times as wide moved the binding by 0.01 to 0.12 eV, which is 5 to 40% of those over 0.1 eV. From five to seven layers, that of Cu in Mo ranged from 0.30 to 0.35 eV. From five to eight, that of In in Cu fell from 0.13 to 0.09 eV, though on a denser k-mesh only from 0.11 to 0.10. Denser meshes moved four guests' bindings by at most 0.02 eV (17%), but that of S on a thinner slab of Cu(100) from 0.03 to 0.06 eV. For 40 guests on Cu and Ag that we chose for their sensitivity to the mesh, one 1.4 times as dense each way as our usual one moved the bindings by a median of 0.03 eV and by at most 0.05 eV, and those over 0.1 eV by 4 to 30%. On Al, a mesh 1.7 times as dense each way as our usual one moved them by up to 0.05 eV, which took that of Ag from 0.25 to 0.20 eV (20%). Relaxing in each method moved those of In and O on Cu, which have no spin, by under 0.01 eV (5%). In r²SCAN+rVV10 it lowered that of Mo in Cu, whose moment differs between methods, by 0.03 eV (19%). Randomly moved starts found no lower site in four cases.", "binding_to_the_step_eV": {"r²SCAN+rVV10": 0.3, "PBEsol": 0.31}, "lowest_at_the_step": {"r²SCAN+rVV10": "site 3", "PBEsol": "site 3", "RPBE": "site 4"}, "check_of_the_k_mesh": "On the relaxations' mesh, which is about 1.5 times as coarse each way, PBEsol's binding changes by +32 meV (10%), and its energies relative to the terrace by up to 77 meV.", "log10_of_the_ratio_of_the_best_step_site's_occupancy_to_the_best_terrace_site's": {"25 °C": {"r²SCAN+rVV10": 5.1, "PBEsol": 5.3, "RPBE": 4.1}, "200 °C": {"r²SCAN+rVV10": 3.2, "PBEsol": 3.3, "RPBE": 2.6}, "400 °C": {"r²SCAN+rVV10": 2.2, "PBEsol": 2.3, "RPBE": 1.8}}, "change_in_the_step's_energy_at_this_coverage_meV_per_ang": {"r²SCAN+rVV10": -40, "PBEsol": -41, "RPBE": -31}, "clean_step_energy_from_thicker_slabs_meV_per_ang": {"r²SCAN+rVV10": 125, "PBEsol": 119, "RPBE": 84}, "sites": [{"site": 1, "place": "on the terrace, in an fcc hollow", "nearest_atoms": "3 Cu of the terrace at 2.19 to 2.20 Å", "above_the_terrace's_plane_ang": 1.58, "energy_relative_to_the_lowest_on_the_terrace_eV": {"r²SCAN+rVV10": 0.0, "PBEsol": 0.0, "RPBE": 0.0}, "neighbours_from_the_guest_ang": ["Cu 0.00 -1.53 -1.56", "Cu 1.33 0.78 -1.57", "Cu -1.33 0.78 -1.57"]}, {"site": 2, "place": "on the terrace, in an hcp hollow", "nearest_atoms": "3 Cu of the terrace at 2.20 Å", "above_the_terrace's_plane_ang": 1.6, "energy_relative_to_the_lowest_on_the_terrace_eV": {"r²SCAN+rVV10": 0.03, "PBEsol": 0.02, "RPBE": 0.03}}, {"site": 3, "place": "at the step", "nearest_atoms": "2 Cu of the edge at 2.31 Å, 1 Cu of the foot at 2.31 Å and 2 Cu of the terrace at 2.39 Å", "beyond_the_edge_ang": 1.93, "above_the_edge_ang": -0.21, "energy_relative_to_the_lowest_on_the_terrace_eV": {"r²SCAN+rVV10": -0.3, "PBEsol": -0.31}, "neighbours_from_the_guest_ang": ["Cu 1.28 -1.92 0.09", "Cu -1.28 -1.92 0.09", "Cu 0.00 -1.20 -1.98", "Cu 1.27 1.02 -1.75", "Cu -1.27 1.02 -1.75"]}, {"site": 4, "place": "at the step, in an fcc hollow", "nearest_atoms": "2 Cu of the edge at 2.18 Å and 1 Cu of the terrace at 2.21 Å", "beyond_the_edge_ang": -0.66, "above_the_edge_ang": 1.52, "change_in_the_work_function_eV": {"PBEsol": 0.32}}, {"site": 5, "place": "at the step, in an hcp hollow", "nearest_atoms": "1 Cu of the edge at 2.17 Å and 2 Cu of the terrace at 2.22 Å", "beyond_the_edge_ang": -1.28, "above_the_edge_ang": 1.56, "energy_above_this_place's_lowest_in_the_relaxations_eV": {"PBEsol": 0.35}}, {"site": 6, "place": "at the step", "nearest_atoms": "1 Cu of the edge at 2.15 Å, 1 Cu of the terrace at 2.18 Å and 2 Cu of the foot at 2.42 Å", "beyond_the_edge_ang": 1.9, "above_the_edge_ang": -0.25, "energy_above_this_place's_lowest_in_the_relaxations_eV": {"PBEsol": 0.42}}], "clean_slab_in_PBEsol": {"work_function_eV": 4.74, "atom_of_the_terrace": {"neighbours_within_3.0_ang": 9, "filled_d_states'_centre_relative_to_the_Fermi_level_eV": -2.63}, "atom_of_the_foot": {"neighbours_within_3.0_ang": 11, "filled_d_states'_centre_relative_to_the_Fermi_level_eV": -2.85}, "atom_of_the_edge": {"neighbours_within_3.0_ang": 7, "filled_d_states'_centre_relative_to_the_Fermi_level_eV": -2.46}}, "bulk_lattices_ang": {"r²SCAN+rVV10": {"a": 3.571}, "PBEsol": {"a": 3.57}, "RPBE": {"a": 3.677}}, "run_times": ["r²SCAN+rVV10 fit of a bulk lattice, in VASP (1 atoms): 269 s on 16 vCPUs (AMD EPYC).", "PBEsol fit of a bulk lattice, in VASP (1 atoms): 50 s on 16 vCPUs (AMD EPYC).", "RPBE fit of a bulk lattice, in VASP (1 atoms): 55 s on 16 vCPUs (AMD EPYC).", "PBEsol relaxation of a slab, in VASP (27 atoms): 444 s on 16 vCPUs (AMD EPYC).", "PBEsol relaxation of a slab, in VASP, 8 runs (82 atoms): 628 to 2,545 s each on 32 vCPUs (AMD EPYC, Intel Xeon).", "PBEsol relaxation of a slab, in VASP, which ended unfinished, 5 runs (82 atoms): 1,367 to 1,931 s each on 32 vCPUs (AMD EPYC).", "PBEsol single point of a slab, in VASP, 6 runs (81 to 82 atoms): 552 to 3,317 s each on 32 vCPUs (AMD EPYC, Intel Xeon).", "r²SCAN+rVV10 single point of a slab, in VASP, 4 runs (82 atoms): 918 to 2,063 s each on 32 vCPUs (AMD EPYC).", "RPBE single point of a slab, in VASP, 4 runs (82 atoms): 954 to 1,324 s each on 32 vCPUs (AMD EPYC)."]}